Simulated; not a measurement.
{"material": "Pm-3m SmRh(100) on Fdd2 TiP₂S₆(110)", "family": "metals on semiconductors and insulators", "design": {"substrate": "TiP2S6", "film": "SmRh", "fit": 1}, "method": "One abrupt interface between two stoichiometric slabs in vacuum, at 0 K, with the film strained to the substrate. Indices are on the axes of each space group's standard setting. Each crystal was relaxed beforehand in r²SCAN+rVV10 in VASP. The learned potential PET-MAD ranked its faces and endings, and with D3 chose the arrangement, and but for magnetic metals and some other magnets set the film's thinning and inner displacements and each slab's far face, which DFT holds as they are. r²SCAN+rVV10 in our DFT code (PAW, 480 eV, dipole correction) relaxed up to 6 Å on each side of the interface, and the same atoms of each slab alone, for up to three pairs of endings. The values are those of the pair with the highest work of separation less the cost of its two cuts, which is the potential's less what the bare slabs gain in DFT. Band edges are those of the unstrained bulk crystals in HSE06, plus any spin–orbit shift from r²SCAN in VASP, lined up by the atoms' potentials in each slab's middle, and followed to the interface along any field there.", "check_against_measurements": {"summary": "The barriers were compared with published measurements on 249 pairs, whatever face was measured and with a pair's two barriers related by its measured gap, and were 0.45 eV off for electrons and 0.53 for holes (root mean square), with the largest misses on wide gaps. Their differences between two substrates under one metal beat predicting none, though for electrons only narrowly without the gaps of over 5 eV, but those between two metals on one substrate didn't: they were 0.44 eV off against 0.38, though 70% of those measured at 0.2 eV or more had the right sign. The works were compared with those of 62 pairs, mostly from liquid drops on ceramics or glass and then raised by 28% (the median by which the solid metals' calculated surface energies exceed their liquids' measured surface tensions), and were 0.76 J/m² too high on average, most of all on nitrides, SiC and diamond, and their differences were worse than predicting none (1.04 against 0.54 J/m²). The dipole is unchecked. Where two metals' barriers were calculated to differ by 0.65 eV or more, the measured difference was typically a third of that, so a ranking of metals is the calculation's, and may not hold in real contacts. The 25 electron barriers that were calculated at 0.6 eV or less, with 1.5 eV or more for holes, were 0.5 eV too low on average. About a fifth of the library was added after this comparison: most of its magnets, ordered alloys and semimetals, every crystal of over 24 atoms, and those with Pr, Nd or a noble gas. Eleven electron barriers with those metals, seven of them Cr's, were then 0.77 eV off, or 0.43 without Cr on BN, which was 2.2 eV too low. Three more were stopped unfinished.", "properties": {"electron barrier": {"bar": "missed, with an error in a change of substrate of 0.63 eV, against a bar of 0.40 and 1.31 for predicting no change", "least_change_taken_as_resolved": "0.65 eV"}, "hole barrier": {"bar": "missed, with an error in a change of substrate of 0.80 eV, against a bar of 0.40 and 1.71 for predicting no change", "least_change_taken_as_resolved": "0.8 eV"}}, "failed": {"a barrier's change between two metals on one substrate": "an error of 0.44 eV, against a bar of 0.40 and 0.38 for predicting no change", "work of separation": "an error in a change of 1.04 J/m², against a bar of 0.45 and 0.54 for predicting no change"}}, "known_limit": "Against measurements of liquid metals on crystals with a gap, this method's works of separation did worse than predicting no change. They are those of ideal, clean faces, and can be many times the measured ones, above all on diamond, SiC and nitrides. Where our DFT code holds a lanthanide's 4f shell in the core, it uses pslibrary's PAW files with an added f projector. That projector was set by agreement with VASP, so a repeat in VASP isn't wholly independent. Our DFT code often warns that a k-mesh, which is shifted off Γ, lacks the crystal's symmetry. For 107 bulk crystals with that warning, the HSE06 gaps were within 0.1 eV of VASP's. Its effect on the slabs is untested.", "warnings": ["The 4f electrons of Sm are held in the core, as for a trivalent atom, by pslibrary's PAW files with an added f projector that was set by agreement with VASP.", "Nothing tests how far the two crystals would react in time, or whether this interface could be grown. Other faces, endings or oxygen contents can give very different values."], "caution": "Some of these results are doubtful; see the notes after them.", "substrate": {"formula": "TiP2S6", "space_group": "Fdd2", "lattice_lengths_A": [7.633, 11.07, 21.064], "face": "(110)", "cells_in_the_ending": 1, "outer_planes_before_relaxing": "S₂, S₄ at 0.4 Å, P at 0.8 Å, P at 1.6 Å (the cut goes through a plane of PS₆, and leaves it partly filled, with S₂)", "on_the_relaxed_bare_face": "each element's outermost atom lies at a depth of 0.0 Å for S, 0.6 Å for P and 1.7 Å for Ti", "hse06_gap_eV": 2.33, "r2scan_rvv10_gap_without_spin_orbit_coupling_eV": 1.57, "spin_orbit_coupling_included": false, "bare_ionisation_energy_eV": 7.2, "bare_electron_affinity_eV": 4.87}, "film": {"formula": "SmRh", "space_group": "Pm-3m", "lattice_lengths_A": [3.468, 3.468, 3.468], "face": "(100)", "cells_in_the_ending": 1, "outer_planes_before_relaxing": "Sm, Rh at 1.7 Å", "on_the_relaxed_bare_face": "each element's outermost atom lies at a depth of 0.0 Å for Sm and 1.5 Å for Rh", "note": "The lattice lengths are the unstrained crystal's, and the bare levels the strained film's.", "bare_work_function_eV": 3.5}, "fit": "12 cells of SmRh(100) on 1 of TiP₂S₆(110), with [010] along [1-10], in 141.6 Å² and 204 atoms; the film is strained by +1.2% and −3.1% in the plane and +0.8% along its normal", "values": {"electron_barrier_eV": 0.47, "hole_barrier_eV": 1.85, "work_of_separation_J_per_m2": 2.88, "shortest_distance_across_A": 2.38, "interface_dipole_eV": -1.84}, "standard_errors": {}, "definitions": {"electron_barrier_eV": "The substrate's conduction edge less the Fermi level.", "hole_barrier_eV": "The Fermi level less the substrate's valence edge.", "work_of_separation_J_per_m2": "The energy to part the interface into two relaxed slabs, with the film still strained.", "shortest_distance_across_A": "The shortest distance between an atom of the substrate and one of the film.", "interface_dipole_eV": "How far joining raises the film's levels against the substrate's, from where a common vacuum level puts them."}, "search": ["the learned potential PET-MAD, with D3's dispersion, relaxed 32 placings of 2 pairs of endings, and has a work of separation of 2.92 J/m² for this one", "TiP₂S₆ ends, before relaxing and in one cell of its face, in S₂, S₄ at 0.4 Å, P at 0.8 Å, P at 1.6 Å (the cut goes through a plane of PS₆, and leaves it partly filled, with S₂)", "SmRh ends, before relaxing and in one cell of its face, in Sm, Rh at 1.7 Å", "the potential has no spin, and was given Y in place of Sm"], "other_endings": ["in the same DFT with SmRh ending in Rh, Sm at 1.7 Å, which ranks 0.93 J/m² behind: electron barrier 0.48 eV, hole barrier 1.84 eV, dipole −1.16 eV and work of separation 1.99 J/m², with a bare work function of 4.20 eV for SmRh and Rh–P nearest across (its joined cell's furthest atom, of S, moved 4.19 Å; less sure, for a field in a slab, states deep in a bare slab's gap, a rearranged joined cell, a rearranged bare slab and the start of a reaction or of mixing)"], "bonding": "shortest distance across 2.38 Å (Rh–S, the film's atom first); contacts within 1.17 times their covalent radii and 0.7 Å of both atoms' shortest: Rh–S 2.8 per nm² at 2.38–2.76 Å, Rh–P 0.7 per nm² at 2.41 Å, Sm–S 22.6 per nm² at 2.58–3.32 Å, Sm–P 7.1 per nm² at 2.66–3.17 Å", "structure": {"cell_A": [[6.723, 0.0, 0.0], [0.0, 21.064, 0.0], [0.0, 0.0, 44.8]], "symbols": "S S S S S S P P Ti Ti P P S S S S S S S S S S S S P P Ti Ti P P S S S S S S S S S S S S P P Ti Ti P P S S S S S S S S S S S S P P Ti Ti P P S S S S S S S S S S S S P P Ti Ti P P S S S S S S S S S S S S P P Ti Ti P P S S S S S S Rh Sm Rh Sm Rh Sm Rh Sm Rh Sm Rh Sm Rh Sm Rh Sm Rh Sm Rh Sm Rh Sm Rh Sm Rh Sm Rh Sm Rh Sm Rh Sm Rh Sm Rh Sm Rh Sm Rh Sm Rh Sm Rh Sm Rh Sm Rh Sm Rh Sm Rh Sm Rh Sm Rh Sm Rh Sm Rh Sm Rh Sm Rh Sm Rh Sm Rh Sm Rh Sm Rh Sm Rh Sm Rh Sm Rh Sm Rh Sm Rh Sm Rh Sm Rh Sm Rh Sm Rh Sm Rh Sm Rh Sm Rh Sm", "substrate_atoms": 108, "positions_from_the_learned_potential_A": [[5.02, 15.74, 7.07], [4.81, 12.39, 7.31], [1.91, 14.22, 7.32], [1.94, 10.34, 7.74], [4.95, 8.81, 7.8], [1.49, 6.89, 7.74], [3.81, 14.36, 7.65], [1.53, 8.69, 8.78], [4.11, 10.92, 8.78], [1.37, 6.15, 9.93], [6.11, 8.8, 9.42], [4.07, 14.11, 9.87], [3.35, 4.99, 10.51], [5.97, 7.07, 10.53], [2.46, 8.29, 10.53], [5.83, 10.48, 10.46], [6.04, 14.18, 10.44], [2.82, 1.65, 10.47], [3.13, 12.36, 10.41], [0.27, 4.04, 10.3], [0.05, 20.79, 10.61], [3.13, 19.42, 10.75], [6.52, 17.45, 10.76], [3.19, 15.63, 10.88], [2.09, 3.45, 10.97], [6.37, 19.18, 11.77], [1.94, 21.04, 12.12], [5.27, 15.76, 12.04], [4.25, 19.19, 12.41], [2.03, 3.41, 13.19], [0.65, 15.52, 13.37], [4.09, 17.45, 13.41], [0.74, 19.42, 13.47], [3.87, 20.79, 13.58], [3.99, 3.62, 13.63], [0.57, 12.19, 13.64], [1.15, 1.65, 13.7], [4.45, 14.15, 13.71], [4.57, 10.26, 13.76], [0.98, 8.89, 13.87], [4.35, 6.92, 13.93], [1.07, 4.99, 13.96], [6.41, 13.94, 14.14], [4.2, 8.67, 14.93], [6.5, 10.53, 15.24], [3.14, 5.26, 15.24], [2.08, 8.67, 15.55], [6.59, 13.94, 16.34], [5.21, 4.99, 16.52], [1.93, 6.92, 16.55], [5.3, 8.89, 16.61], [1.7, 10.26, 16.72], [1.83, 14.15, 16.77], [5.13, 1.65, 16.78], [5.71, 12.19, 16.84], [2.28, 3.62, 16.85], [2.41, 20.79, 16.9], [5.53, 19.42, 17.01], [2.18, 17.45, 17.07], [5.63, 15.52, 17.11], [4.24, 3.41, 17.29], [2.03, 19.21, 18.08], [4.33, 21.06, 18.38], [0.97, 15.79, 18.38], [6.64, 19.21, 18.69], [4.42, 3.41, 19.48], [3.04, 15.52, 19.66], [6.48, 17.45, 19.69], [3.13, 19.42, 19.75], [6.26, 20.79, 19.86], [6.38, 3.62, 19.92], [2.96, 12.19, 19.93], [3.54, 1.65, 19.98], [0.12, 14.15, 19.99], [0.24, 10.26, 20.04], [3.37, 8.89, 20.15], [0.02, 6.92, 20.21], [3.46, 4.99, 20.25], [2.08, 13.94, 20.43], [6.59, 8.65, 21.21], [2.15, 10.49, 21.46], [5.6, 5.22, 21.49], [4.49, 8.72, 21.88], [2.07, 13.78, 22.74], [0.98, 5.14, 22.53], [4.38, 6.99, 22.97], [0.96, 8.81, 22.91], [4.26, 10.46, 22.87], [3.99, 13.87, 23.35], [0.88, 1.73, 22.32], [1.16, 11.99, 23.26], [4.96, 3.58, 23.12], [4.89, 20.51, 23.05], [1.5, 19.24, 22.77], [4.17, 17.27, 21.96], [0.68, 15.21, 23.38], [0.34, 3.41, 23.46], [4.69, 18.42, 23.59], [0.33, 0.0, 23.74], [2.36, 16.99, 23.36], [2.74, 19.02, 24.55], [2.76, 5.41, 25.57], [2.99, 15.94, 25.49], [6.57, 19.37, 25.7], [2.69, 1.53, 25.12], [2.77, 9.05, 25.35], [6.19, 1.5, 25.55], [6.18, 5.36, 25.74], [6.23, 19.4, 37.73], [4.55, 0.09, 36.48], [6.23, 19.4, 34.71], [4.56, 0.1, 33.1], [6.24, 19.41, 31.36], [4.56, 0.12, 29.71], [6.24, 19.37, 28.23], [4.4, 20.8, 26.08], [6.23, 15.89, 37.73], [4.55, 17.64, 36.48], [6.23, 15.89, 34.71], [4.56, 17.65, 33.1], [6.24, 15.89, 31.36], [4.59, 17.57, 29.71], [6.31, 15.76, 28.01], [4.95, 17.43, 26.33], [6.23, 12.38, 37.73], [4.55, 14.13, 36.48], [6.23, 12.38, 34.71], [4.56, 14.14, 33.1], [6.24, 12.38, 31.36], [4.56, 14.07, 29.7], [6.23, 12.41, 27.91], [4.51, 13.95, 26.2], [6.23, 8.87, 37.73], [4.55, 10.62, 36.48], [6.23, 8.87, 34.71], [4.56, 10.63, 33.1], [6.24, 8.87, 31.36], [4.55, 10.63, 29.69], [6.17, 9.03, 27.89], [4.56, 10.69, 26.27], [6.23, 5.36, 37.73], [4.55, 7.11, 36.48], [6.23, 5.36, 34.71], [4.56, 7.12, 33.1], [6.24, 5.36, 31.36], [4.54, 7.15, 29.64], [6.23, 5.41, 28.16], [4.47, 7.26, 26.11], [6.23, 1.84, 37.73], [4.55, 3.6, 36.48], [6.23, 1.85, 34.71], [4.56, 3.61, 33.1], [6.24, 1.85, 31.36], [4.55, 3.66, 29.63], [6.16, 1.81, 28.09], [4.44, 3.44, 25.95], [2.87, 19.4, 37.73], [1.19, 0.09, 36.48], [2.87, 19.4, 34.71], [1.19, 0.1, 33.1], [2.87, 19.41, 31.36], [1.19, 0.11, 29.9], [3.01, 19.38, 28.26], [1.32, 0.08, 26.88], [2.87, 15.89, 37.73], [1.19, 17.64, 36.48], [2.87, 15.89, 34.71], [1.19, 17.65, 33.1], [2.87, 15.89, 31.36], [1.21, 17.61, 29.87], [2.95, 15.67, 28.09], [1.53, 17.71, 26.75], [2.87, 12.38, 37.73], [1.19, 14.13, 36.48], [2.87, 12.38, 34.71], [1.19, 14.14, 33.1], [2.87, 12.38, 31.36], [1.21, 14.1, 29.7], [2.84, 12.38, 27.83], [1.07, 14.27, 26.19], [2.87, 8.87, 37.73], [1.19, 10.62, 36.48], [2.87, 8.87, 34.71], [1.19, 10.63, 33.1], [2.87, 8.87, 31.36], [1.18, 10.64, 29.65], [2.84, 9.03, 27.96], [1.1, 10.91, 26.12], [2.87, 5.36, 37.73], [1.19, 7.11, 36.48], [2.87, 5.36, 34.71], [1.19, 7.12, 33.1], [2.87, 5.36, 31.36], [1.19, 7.15, 29.72], [2.81, 5.45, 28.06], [1.06, 7.31, 26.31], [2.87, 1.84, 37.73], [1.19, 3.6, 36.48], [2.87, 1.85, 34.71], [1.19, 3.61, 33.1], [2.87, 1.85, 31.36], [1.19, 3.63, 29.71], [2.95, 1.91, 28.09], [1.14, 3.47, 26.28]], "relaxed_positions_A": [[5.02, 15.74, 7.07], [4.81, 12.39, 7.31], [1.91, 14.22, 7.32], [1.94, 10.34, 7.74], [4.95, 8.81, 7.8], [1.49, 6.89, 7.74], [3.81, 14.36, 7.65], [1.53, 8.69, 8.78], [4.11, 10.92, 8.78], [1.37, 6.15, 9.93], [6.11, 8.8, 9.42], [4.07, 14.11, 9.87], [3.35, 4.99, 10.51], [5.97, 7.07, 10.53], [2.46, 8.29, 10.53], [5.83, 10.48, 10.46], [6.04, 14.18, 10.44], [2.82, 1.65, 10.47], [3.13, 12.36, 10.41], [0.27, 4.04, 10.3], [0.05, 20.79, 10.61], [3.13, 19.42, 10.75], [6.52, 17.45, 10.76], [3.19, 15.63, 10.88], [2.09, 3.45, 10.97], [6.37, 19.18, 11.77], [1.94, 21.04, 12.12], [5.27, 15.76, 12.04], [4.25, 19.19, 12.41], [2.03, 3.41, 13.19], [0.65, 15.52, 13.37], [4.09, 17.45, 13.41], [0.74, 19.42, 13.47], [3.87, 20.79, 13.58], [3.99, 3.62, 13.63], [0.57, 12.19, 13.64], [1.15, 1.65, 13.7], [4.45, 14.15, 13.71], [4.57, 10.26, 13.76], [0.98, 8.89, 13.87], [4.35, 6.92, 13.93], [1.07, 4.99, 13.96], [6.41, 13.94, 14.14], [4.2, 8.67, 14.93], [6.5, 10.53, 15.24], [3.14, 5.26, 15.24], [2.08, 8.67, 15.55], [6.59, 13.94, 16.34], [5.21, 4.99, 16.52], [1.93, 6.92, 16.55], [5.3, 8.89, 16.61], [1.7, 10.26, 16.72], [1.83, 14.15, 16.77], [5.13, 1.65, 16.78], [5.71, 12.19, 16.84], [2.28, 3.62, 16.85], [2.41, 20.79, 16.9], [5.53, 19.42, 17.01], [2.18, 17.45, 17.07], [5.63, 15.52, 17.11], [4.24, 3.41, 17.29], [2.03, 19.21, 18.08], [4.33, 21.06, 18.38], [0.97, 15.79, 18.38], [6.64, 19.21, 18.69], [4.42, 3.41, 19.48], [3.04, 15.52, 19.66], [6.48, 17.45, 19.69], [3.13, 19.42, 19.75], [6.26, 20.79, 19.86], [6.38, 3.62, 19.92], [2.96, 12.19, 19.93], [3.54, 1.65, 19.98], [0.12, 14.15, 19.99], [0.24, 10.26, 20.04], [3.37, 8.89, 20.15], [0.02, 6.92, 20.21], [3.46, 4.99, 20.25], [2.08, 13.94, 20.43], [6.61, 8.64, 21.19], [2.11, 10.53, 21.5], [5.66, 5.14, 21.6], [4.5, 8.7, 21.79], [2.08, 13.82, 22.85], [1.09, 4.97, 22.49], [4.31, 6.94, 22.84], [0.93, 8.83, 22.93], [4.26, 10.39, 22.89], [3.93, 13.57, 23.78], [1.1, 1.63, 22.8], [1.03, 12.07, 23.16], [5.06, 3.65, 23.41], [4.95, 20.84, 23.3], [0.59, 18.73, 22.25], [4.07, 17.64, 22.15], [0.78, 15.35, 23.39], [0.45, 3.42, 23.71], [4.5, 18.8, 23.81], [0.61, -0.56, 23.61], [2.17, 17.62, 23.43], [2.61, 19.54, 24.85], [3.02, 6.12, 26.28], [3.03, 16.28, 25.21], [6.57, 19.52, 25.69], [2.94, 2.14, 25.86], [2.45, 9.46, 25.42], [6.36, 2.01, 26.27], [6.38, 6.03, 25.97], [6.26, 19.67, 38.2], [4.58, 0.36, 36.95], [6.27, 19.67, 35.19], [4.59, 0.36, 33.58], [6.27, 19.67, 31.83], [4.6, 0.36, 30.08], [6.34, 19.62, 28.6], [4.58, 21.2, 26.33], [6.26, 16.16, 38.2], [4.58, 17.91, 36.95], [6.27, 16.16, 35.19], [4.59, 17.92, 33.58], [6.27, 16.16, 31.83], [4.62, 17.87, 30.12], [6.29, 16.1, 28.31], [4.7, 17.93, 26.61], [6.26, 12.64, 38.2], [4.58, 14.4, 36.95], [6.27, 12.65, 35.19], [4.59, 14.41, 33.58], [6.27, 12.65, 31.83], [4.58, 14.39, 30.13], [6.13, 12.83, 28.2], [4.53, 14.59, 26.61], [6.26, 9.13, 38.2], [4.58, 10.89, 36.95], [6.27, 9.14, 35.19], [4.59, 10.9, 33.58], [6.27, 9.14, 31.83], [4.47, 11.04, 30.01], [5.83, 9.78, 27.8], [4.12, 11.46, 26.04], [6.26, 5.62, 38.2], [4.58, 7.38, 36.95], [6.27, 5.63, 35.19], [4.59, 7.39, 33.58], [6.27, 5.63, 31.83], [4.62, 7.59, 29.79], [6.3, 5.73, 28.58], [4.7, 8.01, 25.44], [6.26, 2.11, 38.2], [4.58, 3.87, 36.95], [6.27, 2.12, 35.19], [4.59, 3.88, 33.58], [6.27, 2.12, 31.83], [4.61, 3.94, 30.1], [6.27, 2.1, 28.64], [4.67, 4.05, 26.43], [2.9, 19.67, 38.2], [1.22, 0.36, 36.95], [2.9, 19.67, 35.19], [1.23, 0.36, 33.58], [2.91, 19.67, 31.83], [1.25, 0.36, 30.24], [3.01, 19.57, 28.61], [1.43, 0.23, 26.97], [2.9, 16.16, 38.2], [1.22, 17.91, 36.95], [2.9, 16.16, 35.19], [1.23, 17.92, 33.58], [2.91, 16.16, 31.83], [1.24, 17.85, 30.24], [2.88, 15.94, 28.56], [1.5, 17.83, 26.96], [2.9, 12.64, 38.2], [1.22, 14.4, 36.95], [2.9, 12.65, 35.19], [1.23, 14.41, 33.58], [2.91, 12.65, 31.83], [1.19, 14.31, 30.08], [2.73, 12.79, 28.06], [1.18, 14.58, 26.42], [2.9, 9.13, 38.2], [1.22, 10.89, 36.95], [2.9, 9.14, 35.19], [1.23, 10.9, 33.58], [2.91, 9.14, 31.83], [1.09, 10.84, 29.96], [2.94, 9.77, 28.12], [0.74, 11.26, 26.32], [2.9, 5.62, 38.2], [1.22, 7.38, 36.95], [2.9, 5.63, 35.19], [1.23, 7.39, 33.58], [2.91, 5.63, 31.83], [1.26, 7.36, 30.32], [2.95, 5.72, 28.65], [1.17, 7.86, 27.15], [2.9, 2.11, 38.2], [1.22, 3.87, 36.95], [2.9, 2.12, 35.19], [1.23, 3.88, 33.58], [2.91, 2.12, 31.83], [1.25, 3.87, 30.13], [3.01, 2.16, 28.49], [1.3, 4.04, 26.63]], "largest_force_eV_per_A": 0.064}, "notes_on_the_results": {"warnings": ["The slab of TiP₂S₆ carries a field, by which its levels are put 0.24 eV lower at the interface than in its middle. The values are less sure for that.", "Alone, the slab of TiP₂S₆ has states deep in its gap, as a face that isn't fully reconstructed does. Its bare levels, the dipole and the work may therefore be far from a real surface's, and so may the line-up where the crystals hardly bond.", "The joined cell has rearranged, moving an atom of S in TiP₂S₆ by 5.9 Å and an atom of Sm in SmRh by 1.3 Å, and another search could end elsewhere.", "The crystals have begun to react or mix, and the values include that. These atoms have lost at least half of their shortest bonds to their own crystal, and are bonded to the other: 1 P of TiP₂S₆ (from S to Sm), 1 P of TiP₂S₆ (from S to Rh), 4 S of TiP₂S₆ (from P to Sm) and 2 S of TiP₂S₆ (from P to Rh).", "Alone, the slab of TiP₂S₆ has rearranged, moving an atom of Ti by 1.5 Å. Its bare levels are that slab's, and the work is measured against it."]}, "run_times": ["structure search with the learned potential PET-MAD and D3 (204 atoms): 745 s on 16 vCPUs (AMD EPYC).", "r²SCAN+rVV10 potentials and edges of a bulk crystal in our DFT code (18 atoms): 48 s on 16 vCPUs (Intel Xeon).", "HSE06 band edges of a bulk crystal in our DFT code (18 atoms): 22 s on 16 vCPUs (AMD EPYC).", "r²SCAN+rVV10 relaxation of a slab in our DFT code (204 atoms): 3,650 s on 60 vCPUs (Intel Xeon).", "r²SCAN+rVV10 single point of a slab in our DFT code (204 atoms): 501 s on 60 vCPUs (Intel Xeon).", "r²SCAN+rVV10 relaxation of a slab in our DFT code, 3 runs (96 to 108 atoms): 147 to 381 s each on 16 vCPUs (AMD EPYC).", "r²SCAN+rVV10 single point of a slab in our DFT code, 3 runs (96 to 108 atoms): 67 to 709 s each on 16 vCPUs (AMD EPYC, Intel Xeon).", "r²SCAN+rVV10 relaxation of a slab in our DFT code (204 atoms): 4,511 s on 60 vCPUs (AMD EPYC).", "r²SCAN+rVV10 relaxation of a slab in our DFT code (204 atoms): 2,773 s on 60 vCPUs (AMD EPYC).", "r²SCAN+rVV10 single point of a slab in our DFT code (204 atoms): 2,480 s on 60 vCPUs (AMD EPYC)."]}